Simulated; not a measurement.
{"reaction": "Ti(CH3O)3Cl + CH3OH → Ti(CH3O)4 + HCl", "what": "Protolysis in the gas: the CH3O of CH3OH takes the place of Cl on Ti, and that leaves with its H.", "about": "One reaction of two uncharged molecules in the gas. The first is a precursor for atomic layer or chemical vapour deposition, a fragment of one or the product of its earlier exchanges, and the other a co-reactant, etchant, by-product or radical that it may meet. Such reactions run where doses overlap, and are only analogues of those on a surface. The reaction was listed by rule, so the same pair may react faster in another way, and its molecules may never have been made. Each is taken as a monomer, though some, such as BH3 and many of Al's, dimerise. Formulas show which atoms are joined, and no multiple bonds.", "method": {"program": "PySCF 2.15.1, in Gaussian basis sets with density fitting. Elements beyond Kr have scalar-relativistic core potentials, and lighter ones no relativity.", "search": "The learned potential OrbMol-v2 searched each molecule's shapes, conformers and spins. It sought the path from random guesses with the bonds half made, and by drawing the free molecules together, and followed each saddle down on both sides. Isomers of one complex are taken to interconvert freely.", "structures": "The lowest few forms of each molecule and the lowest path's saddles were relaxed in ωB97X-D3(BJ), in def2-TZVP with def2-SVP on C and H. So were that path's intermediates, and the reactants' complex and the deepest one where the potential binds them by over 34 kJ/mol, in one whole spin. That functional also gave the harmonic vibrations (by finite differences), the dipoles, the Mayer bond orders and the Hirshfeld charges, whose free atoms are spherical, spin-restricted Hartree–Fock ones.", "energies": "Single points on those structures in def2-TZVPD, with no counterpoise correction. ωB97M-V is the main method, and each molecule has the spin that is lowest in it. Open shells are unrestricted, and so is a singlet saddle, pair's complex or molecule with a partly filled d shell, where ωB97X-D3(BJ) finds that lower. Those states were tested for stability only in that functional, from which the others start. The d⁰ molecules of Cr, Ru and Os were tested too, unless a doubt says otherwise, but are taken as open shells only where all four functionals prefer that by 8 kJ/mol or more, since exact exchange favours it. Other singlet molecules are restricted and untested. r²SCAN has no exact exchange, and usually puts barriers too low. Spin–orbit coupling is left out, but for the levels of free O, OH and halogen atoms, which are from separate first-order PBE0 runs in our DFT code.", "CCSD(T)": "On restricted Hartree–Fock orbitals with a frozen core, in def2-TZVPP, plus MP2's change on going to def2-QZVPP. It isn't extrapolated to a complete basis. Transition metals' outer s and p shells, and the d shells of Ga to Br and In to I, are correlated in these valence bases with no counterpoise correction, which overbinds their saddles and complexes (by up to 26 kJ/mol, or 39%, in a few tests in MP2).", "thermal_terms": "Ideal gases at 1 bar, of rigid rotors with unscaled harmonic vibrations, each in one conformer. The entropy of modes under about 100 cm⁻¹ is damped by Grimme's formula. All the methods share these terms.", "rates": "Transition-state theory from the free reactants over each saddle, with Eckart's tunnelling. That is in series with their meeting, as hard spheres 5 Å across, and with the products' parting, by detailed balance with such a meeting (or for a single product, with its falling apart at kT/h). They're forward rates, in the limit of high pressure, with any complex in a steady state. An error of 10 kJ/mol changes one eightfold at 300 °C. The shared entropies' error can be tenfold too, and isn't in the spread."}, "known_errors": ["Against measurements on small molecules, ωB97M-V missed three of our five marks. Its reaction enthalpies are off by 7 kJ/mol on average (8%) in 27 cases with no transition metal, which passed, and by 20 (24%) in 14 with one, which missed. Its 16 rates of abstraction are off threefold on average, which passed. Its 12 other rates are off twentyfold, and their changes between like cases by 106%, which missed. The worst are its only two of transition metals: Ti(NMe2)4 with NH3 is ten million times too slow, for no known reason, and Fe(CO)4 with H2, which changes spin, 20,000 times too fast. Its 20 activation energies are off by 7 kJ/mol (42%), which missed. In that order CCSD(T), which lacks that Ti case, is off by 6%, 16%, elevenfold, eightfold and 21%. Four more cases have no calculated rate. Nearly all the rates are of silanes and germanes, and none is of Mo, W, Ru, Rh or Ir, nor of an exchange between centres, a silylation, an addition to an oxo or a transfer of O.", "In 47 random cases with a rate, most of them small, a separate search from other random starts gave one over ten times higher in 1 (2%), by 300,000 times, and over ten times lower in 2.", "DFT refines only the potential's lowest saddle for a stage, unless that fails. "], "molecules": {"Ti(CH3O)3Cl": {"spin": "singlet", "reacting_bonds": ["Ti–Cl 2.24 Å, order 0.97"], "dipole_D": 4.28, "symmetry_number": 3}, "CH3OH": {"spin": "singlet", "reacting_bonds": ["H–O 0.96 Å, order 0.98"], "dipole_D": 1.78, "symmetry_number": 1}, "Ti(CH3O)4": {"spin": "singlet", "reacting_bonds": ["Ti–O 1.80 Å, order 0.97"], "dipole_D": 0.03, "symmetry_number": 2}, "HCl": {"spin": "singlet", "reacting_bonds": ["H–Cl 1.28 Å, order 0.99"], "dipole_D": 1.26, "symmetry_number": 1}}, "reaction_enthalpy_at_298_K_kJ_mol": {"ωB97M-V": 31.7, "PW6B95-D3(BJ)": 34.2, "PBE0-D3(BJ)": 35.5, "r²SCAN-D4": 33.1, "CCSD(T)": 31.6, "range": "3.9 kJ/mol, 12% of their mean size", "signs": "agree"}, "of_which_zero_point_kJ_mol": -12.6, "reaction_entropy_at_298_K_J_mol_K": -11.0, "ωB97M-V_reaction_free_energy_at_1_bar_kJ_mol": {"100 °C": 36.4, "200 °C": 38.3, "300 °C": 40.2, "400 °C": 42.2}, "paths": [{"whole_spin": "singlet", "tries": 200, "path": "The lowest found. A lower one may exist.", "stages": [{"imaginary_mode_cm-1": "385i", "enthalpy_over_the_free_reactants_at_298_K_kJ_mol": {"ωB97M-V": 7.5, "PW6B95-D3(BJ)": 11.9, "PBE0-D3(BJ)": 2.7, "r²SCAN-D4": -3.9, "range": "15.8 kJ/mol, of values near zero", "signs": "differ"}, "of_which_zero_point_kJ_mol": -8.6, "entropy_at_298_K_J_mol_K": -161.3, "parting": ["Ti–Cl 3.28 Å, order 0.20", "H–O 1.23 Å, order 0.39"], "forming": ["Ti–O 1.93 Å, order 0.64", "H–Cl 1.52 Å, order 0.58"], "charge_on_the_first_reactants_atoms_e": -0.07, "structure_Å": "Ti 0.00 0.00 0.00; C -2.37 1.40 1.35; H -3.08 0.89 2.02; H -2.88 1.69 0.42; H -1.99 2.30 1.86; O -1.30 0.53 1.06; C 0.96 -1.84 2.10; H 0.05 -1.56 2.65; H 0.92 -2.91 1.86; H 1.84 -1.65 2.74; O 1.08 -1.09 0.91; C 1.02 2.54 -1.34; H 0.11 2.69 -1.94; H 1.11 3.32 -0.58; H 1.91 2.59 -2.00; O 0.99 1.27 -0.72; Cl -2.15 1.06 -2.24; C 0.07 -1.80 -2.36; H -0.55 -2.57 -2.86; H 0.91 -2.29 -1.85; H 0.45 -1.10 -3.12; O -0.73 -1.11 -1.41; H -1.46 -0.25 -1.91"}], "lowest_complexes_found": [{"what": "the reactants' complex", "enthalpy_over_the_free_reactants_at_298_K_kJ_mol": {"ωB97M-V": -44.4, "PW6B95-D3(BJ)": -39.4, "PBE0-D3(BJ)": -37.3, "r²SCAN-D4": -43.5, "range": "7.1 kJ/mol, 17% of their mean size", "signs": "agree"}, "entropy_at_298_K_J_mol_K": -163.4, "parting": ["Ti–Cl 2.31 Å, order 0.86", "H–O 0.97 Å, order 0.94"], "forming": ["Ti–O 2.23 Å, order 0.33", "H–Cl 2.59 Å, order 0.03"], "charge_on_the_first_reactants_atoms_e": -0.21}]}], "rates": {"°C": [100, 200, 300, 400], "log10_rate_constant_cm3_per_molecule_and_s": {"ωB97M-V": [-16.0, -15.6, -15.3, -15.1], "PW6B95-D3(BJ)": [-16.6, -16.1, -15.7, -15.5], "PBE0-D3(BJ)": [-15.5, -15.1, -14.9, -14.8], "r²SCAN-D4": [-14.9, -14.4, -14.3, -14.3], "range": [1.7, 1.7, 1.4, 1.2]}, "ωB97M-V_log10_chance_per_collision": [-6.6, -6.3, -6.1, -5.9], "ωB97M-V_limited_at_300_°C_by": "a saddle", "ωB97M-V_tunnelling_factor_at_the_highest_saddle": [1.0, 1.0, 1.0, 1.0]}, "run_times": ["search over shapes, conformers and spins, with the learned potential OrbMol-v2, 4 runs (2 to 21 atoms): 10 to 83 s each on 4 vCPUs (AMD EPYC, Intel Xeon).", "ωB97X-D3(BJ) relaxations and vibrations, and single points in four functionals, in PySCF, 2 runs (17 to 21 atoms): 1,254 to 1,872 s each on 8 vCPUs (AMD EPYC).", "ωB97X-D3(BJ) relaxations and vibrations, and single points in four functionals, in PySCF, 2 runs (2 to 6 atoms): 8 to 31 s each on 4 vCPUs (AMD EPYC).", "search for a reaction's path, with the learned potential OrbMol-v2, 2 runs (23 atoms): 1,005 to 1,032 s each on 16 vCPUs (AMD EPYC).", "ωB97X-D3(BJ) saddle search and vibrations, and single points in four functionals, in PySCF (23 atoms): 2,811 s on 16 vCPUs (Intel Xeon).", "ωB97X-D3(BJ) relaxation of a complex, its vibrations, and single points in four functionals, in PySCF (23 atoms): 1,976 s on 16 vCPUs (Intel Xeon).", "CCSD(T) in a triple-zeta basis, and MP2 in that and a quadruple-zeta one, in PySCF, 2 runs (17 to 21 atoms): 5,191 to 8,523 s each on 32 vCPUs (Intel Xeon).", "CCSD(T) in a triple-zeta basis, and MP2 in that and a quadruple-zeta one, in PySCF, 2 runs (2 to 6 atoms): 4 to 21 s each on 4 vCPUs (AMD EPYC)."]}